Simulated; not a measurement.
{"property": "how strain changes a point defect's energies", "host": "β-Si3N4", "formula": "Si3N4", "defect": "C on a site of N paired with C on a site of Si", "symbol": "C_N–C_Si", "method": "Plane-wave PAW DFT, in a supercell of 168 sites with one k-point away from Γ, Gaussian smearing of 0.01 eV and no symmetry, at 0 K and without vibrations, dispersion or spin–orbit coupling. Each charge starts from its own lowest site, structure and spin, which a search of many sites, rebonded shapes and random moves had found in r²SCAN and HSE06, without strain and with an older build. HSE06 relaxed the atoms to 0.005 eV/Å without strain, and to 0.01 at each strain of the series. DD-r²SCAN and r²SCAN each moved the atoms again, without strain. Each method has its own lattice and elastic constants, and its cutoff's middle is 510 eV in HSE06, 570 eV in DD-r²SCAN and 570 eV in r²SCAN. DD-r²SCAN is a dielectric-dependent global hybrid on r²SCAN, whose 24.8% of exact exchange is the inverse of r²SCAN's optical permittivity. Each relaxed cell was searched for lower electronic states, with an open shell's net spin held. A strained one starts from the unstrained structure and magnetic order, so another form may come lower under strain. Dipoles come from the stress less the perfect supercell's, averaged over the defect's own symmetry. Charged formation energies have Kumagai and Oba's correction, with r²SCAN's static permittivity and its slope in the strain. Their dipoles take the band edge's own slope, in place of the program's estimated offset.", "known_error": "Against measurements, and as a share of their mean size, HSE06 missed the volumes of 12 dopants in Si, Ge, GaAs and diamond by 20% on average, the pressure shifts of 16 levels in Si, Ge, GaAs and InP by 19%, and the traceless dipoles of 6 defects in Si and diamond by 26%, with every clear sign right. Most of those levels' shifts are largely the band's own. No other host was checked, and so no oxide or nitride.", "definitions": "Strain and stress are positive in tension. The conventional cell's a lies along x and its b in the plane of x and y, and tensors are listed as xx, yy, zz, yz, xz and xy. The elastic dipole is minus the formation energy's slope in the strain, with the atoms' chemical potentials fixed. The relaxation volume is that energy's slope in the pressure, where 1 Å³ is 6.24 meV/GPa. It's the crystal's change of volume at a fixed number of sites. An atom's listed neighbours are only its nearest, and may leave out bonds that are over about a tenth longer. A charged defect's values depend on where its electrons go, and have the Fermi level tied to the valence band's top unless they name the conduction band. Where a strain splits either edge, dipoles and slopes take its mean, while the series takes the highest valence state and the lowest conduction one. Under biaxial strain the crystal is a film on the named plane with a free face, and under uniaxial stress a bar along the named direction with free sides, both by linear elasticity. Slopes are for the printed orientation under each equivalent plane or direction. The series takes at each sign the one that lowers the energy most, as if the defect could turn. Each charge is oriented and turned by itself, so the difference of two charges' printed slopes needn't be a level's. The values hold only for the printed form and its copies under the host's symmetry. Any form on an unlike site or along an unlike bond wasn't strained, though it can lie close in energy and have slopes of the other sign.", "notes": ["By the search it can also take the charge +1, +2 and +3, at which it wasn't strained.", "All the methods share a supercell and k-point that needn't have the host's symmetry. Where an unpaired electron has nearly equal orbitals to choose from, that can pick one or turn the dipole.", "At a biaxial strain of +2% in HSE06, the charge -3 may have changed its form, as an atom moved 0.32 Å."], "host_crystal": {"space_group": "P6_3/m", "a_b_c_Å": {"HSE06": [7.598, 7.598, 2.903], "DD-r²SCAN": [7.566, 7.566, 2.892], "r²SCAN": [7.605, 7.605, 2.906]}, "volume_per_atom_Å3": {"HSE06": 10.36, "DD-r²SCAN": 10.24, "r²SCAN": 10.4}, "bulk_modulus_GPa": {"HSE06": 257, "DD-r²SCAN": 269, "r²SCAN": 254}, "elastic_constants_in_HSE06_GPa": {"C11": 439, "C12": 199, "C13": 116, "C33": 571, "C44": 109, "C66": 120}, "band_gap_eV": {"HSE06": 5.78, "DD-r²SCAN": 7.01, "r²SCAN": 4.99}, "gap_under_pressure_meV_per_GPa": {"HSE06": 13.8, "DD-r²SCAN": 14.1, "r²SCAN": 14.4}, "dipole_to_add_per_unit_charge_for_the_conduction_band_in_HSE06_eV": [-4.3, -4.3, 21.1, 0.0, 0.0, 0.0]}, "states": [{"charge": 0, "net_spin_μB": 1, "structure_in_HSE06": {"point_group_within_0.04_Å": "m", "in_words": "One C has 3 N at 1.53 to 1.54 Å and 1 C at 1.55 Å, and lies on a site of Si, which in the perfect crystal has 4 neighbours at a mean 1.73 Å. One C has 1 C at 1.55 Å and 2 Si at 1.85 to 1.86 Å, and lies 0.24 Å from a site of N, which in the perfect crystal has 3 neighbours at a mean 1.73 Å. The largest moments, in μB, are 0.59 on C.", "nearest_atoms_Å": ["C -0.07 -0.77 0.00", "C 0.08 0.77 0.00", "N -0.81 -1.20 -1.27", "N -0.81 -1.20 1.27", "N 1.33 -1.40 0.00", "Si -1.32 2.00 0.00", "Si 1.72 1.63 0.00"]}, "Bader_charges_and_volumes_in_HSE06": "C +0.92 e and 4.9 Å³; C -1.48 e and 13.4 Å³; the perfect host's N -2.39 e and 15.7 Å³; the perfect host's Si +3.19 e and 3.2 Å³", "elastic_dipole_eV": {"HSE06": [-9.7, -9.2, -17.9, 0.0, 0.0, -1.6], "DD-r²SCAN": [-9.7, -9.1, -18.1, 0.0, 0.0, -1.7], "r²SCAN": [-9.0, -8.6, -17.2, 0.0, 0.0, -1.6]}, "relaxation_volume_Å3": {"HSE06": -7.5, "DD-r²SCAN": -7.2, "r²SCAN": -7.2}, "slopes_of_the_formation_energy": {"meV_per_%_of_biaxial_strain": {"(0 0 1)": {"HSE06": 116, "DD-r²SCAN": 116, "r²SCAN": 107}}, "meV_per_%_of_strain_under_uniaxial_stress": {"[1 0 0]": {"HSE06": 37, "DD-r²SCAN": 38, "r²SCAN": 33}, "[1 1 0]": {"HSE06": 51, "DD-r²SCAN": 52, "r²SCAN": 50}, "[0 1 0]": {"HSE06": 11, "DD-r²SCAN": 11, "r²SCAN": 10}}}}, {"charge": -1, "net_spin_μB": 0, "structure_in_HSE06": {"point_group_within_0.1_Å": "m", "in_words": "One C has 1 C at 1.37 Å and 2 N at 1.45 Å, and lies 0.65 Å from a site of Si, which in the perfect crystal has 4 neighbours at a mean 1.73 Å. One C has 1 C at 1.37 Å and 2 Si at 1.82 Å, and lies 0.23 Å from a site of N, which in the perfect crystal has 3 neighbours at a mean 1.73 Å.", "nearest_atoms_Å": ["C 0.68 -0.08 0.00", "C -0.68 0.08 0.00", "N 1.41 -0.11 -1.25", "N 1.41 -0.11 1.25", "Si -1.70 0.43 -1.46", "Si -1.70 0.43 1.47"]}, "Bader_charges_and_volumes_in_HSE06": "C +0.74 e and 6.6 Å³; C -1.59 e and 14.7 Å³", "elastic_dipole_eV": {"HSE06": [-3.2, 6.3, -11.3, 0.0, 0.0, -1.5], "DD-r²SCAN": [-3.1, 6.6, -11.6, 0.0, 0.0, -1.6], "r²SCAN": [-2.9, 6.4, -11.0, 0.0, 0.0, -1.5]}, "relaxation_volume_Å3": {"HSE06": -1.5, "DD-r²SCAN": -1.4, "r²SCAN": -1.4}, "relaxation_volume_with_the_Fermi_level_at_the_conduction_band_Å3": {"HSE06": -3.7, "DD-r²SCAN": -3.7, "r²SCAN": -3.7}, "slopes_of_the_formation_energy": {"meV_per_%_of_biaxial_strain": {"(0 0 1)": {"HSE06": -78, "DD-r²SCAN": -81, "r²SCAN": -80}}, "meV_per_%_of_strain_under_uniaxial_stress": {"[1 0 0]": {"HSE06": 45, "DD-r²SCAN": 46, "r²SCAN": 43}, "[1 1 0]": {"HSE06": -37, "DD-r²SCAN": -39, "r²SCAN": -38}, "[0 1 0]": {"HSE06": -75, "DD-r²SCAN": -77, "r²SCAN": -74}}}}, {"charge": -3, "net_spin_μB": 0, "structure_in_HSE06": {"point_group_within_0.1_Å": "1", "in_words": "One C lies between the sites, with 1 C at 1.37 Å, 1 N at 1.45 Å and 1 Si at 1.98 Å. One C has 1 C at 1.37 Å and 2 Si at 1.81 to 1.82 Å, and lies 0.21 Å from a site of N, which in the perfect crystal has 3 neighbours at a mean 1.73 Å. One N lies between the sites, with 2 Si at 1.66 to 1.72 Å and 1 Si at 1.94 Å. A site of Si, which in the perfect crystal has 4 neighbours at a mean 1.73 Å, is empty, with 1 C at 1.61 Å, 1 N at 1.70 Å and 1 N at 1.91 Å from its middle. A site of N, which in the perfect crystal has 3 neighbours at a mean 1.73 Å, is empty, with 1 Si at 1.50 Å and 1 Si at 1.83 Å from its middle. The host's other largest moves are Si by 0.42 Å and Si by 0.42 Å.", "nearest_atoms_Å": ["N 0.71 -1.27 0.95", "C -0.45 1.51 -0.71", "C -0.82 0.34 -0.13", "N -1.75 -0.61 -0.72", "Si -0.27 -0.09 1.72", "Si 2.35 -1.32 0.68", "Si -0.33 2.62 0.72", "Si -0.39 2.50 -2.24", "N 0.73 -0.64 -2.39", "Si 0.54 -3.19 0.72"]}, "Bader_charges_and_volumes_in_HSE06": "C -0.13 e and 8.4 Å³; C -1.69 e and 15.9 Å³; N -2.31 e and 14.8 Å³", "elastic_dipole_eV": {"HSE06": [11.8, 0.1, 11.9, -2.7, -2.5, -4.2], "DD-r²SCAN": [12.2, 0.3, 12.6, -2.8, -2.5, -4.3], "r²SCAN": [12.2, 0.8, 12.2, -2.7, -2.4, -4.1]}, "relaxation_volume_Å3": {"HSE06": 4.9, "DD-r²SCAN": 4.9, "r²SCAN": 5.2}, "relaxation_volume_with_the_Fermi_level_at_the_conduction_band_Å3": {"HSE06": -1.8, "DD-r²SCAN": -1.9, "r²SCAN": -1.7}, "slopes_of_the_formation_energy": {"meV_per_%_of_biaxial_strain": {"(0 0 1)": {"HSE06": -70, "DD-r²SCAN": -75, "r²SCAN": -81}}, "meV_per_%_of_strain_under_uniaxial_stress": {"[1 0 0]": {"HSE06": -103, "DD-r²SCAN": -106, "r²SCAN": -105}, "[1 1 0]": {"HSE06": 74, "DD-r²SCAN": 74, "r²SCAN": 67}, "[0 1 0]": {"HSE06": -30, "DD-r²SCAN": -32, "r²SCAN": -33}}}}], "levels": [{"transition": "(0/-1)", "notes": ["These charges' lowest forms are different centres, on unlike sites, along unlike axes or with their parts exchanged. So this level and its shifts hold only if the defect can move from one to the other."], "above_the_valence_band_eV": {"HSE06": 2.26, "DD-r²SCAN": 2.91, "r²SCAN": 1.58}, "growth_of_its_distance_from_the_valence_band_meV_per_GPa": {"HSE06": 38, "DD-r²SCAN": 36, "r²SCAN": 36}, "growth_of_its_distance_from_the_conduction_band_meV_per_GPa": {"HSE06": -24, "DD-r²SCAN": -22, "r²SCAN": -22}}, {"transition": "(-1/-3)", "above_the_valence_band_eV": {"HSE06": 4.72, "DD-r²SCAN": 5.35, "r²SCAN": 4.06}, "growth_of_its_distance_from_the_valence_band_meV_per_GPa": {"HSE06": 20, "DD-r²SCAN": 20, "r²SCAN": 21}, "growth_of_its_distance_from_the_conduction_band_meV_per_GPa": {"HSE06": -6, "DD-r²SCAN": -6, "r²SCAN": -6}}], "agreement_of_the_methods": "Each of the defect's volumes and slopes has 3 methods. Of the 21 that aren't close to zero, they agree on every sign, and their range is a median 7% of the largest size. They agree on the order of the charges' volumes.", "series_in_HSE06": {"hydrostatic_pressure": {"volume_change_%": [-1.5, 0.0, 1.5], "pressure_GPa": [3.96, 0.0, -3.74], "band_gap_eV": [5.837, 5.784, 5.731], "charge_0": {"change_in_formation_energy_meV": [-185, 0, 177], "mean_distance_from_C_to_its_3_nearest_N_Å": [1.524, 1.533, 1.542], "mean_distance_from_C_to_its_1_nearest_C_Å": [1.541, 1.549, 1.557]}, "charge_-1": {"change_in_formation_energy_meV": [-42, 0, 31], "mean_distance_from_C_to_its_1_nearest_C_Å": [1.364, 1.366, 1.369]}, "charge_-3": {"change_in_formation_energy_meV": [114, 0, -138], "mean_distance_from_C_to_its_1_nearest_C_Å": [1.365, 1.368, 1.37]}, "(0/-1)_between_different_centres_above_the_valence_band_eV": [2.399, 2.256, 2.11], "(-1/-3)_above_the_valence_band_eV": [4.798, 4.72, 4.636]}, "biaxial_strain_on_(0 0 1)": {"strain_%": [-2.0, -1.0, 0.0, 1.0, 2.0], "stress_GPa": [-12.24, -6.02, 0.0, 5.8, 11.34], "volume_change_per_unit_strain": 1.59, "band_gap_eV": [5.433, 5.61, 5.784, 5.918, 5.763], "rise_of_the_valence_top_beyond_its_mean_slope_meV": [2, 1, 0, 1, 4], "charge_0": {"change_in_formation_energy_meV": [-263, -124, 0, 107, 196], "mean_distance_from_C_to_its_3_nearest_N_Å": [1.519, 1.526, 1.533, 1.54, 1.548], "mean_distance_from_C_to_its_1_nearest_C_Å": [1.519, 1.534, 1.549, 1.564, 1.58]}, "charge_-1": {"change_in_formation_energy_meV": [100, 64, 0, -90, -207], "mean_distance_from_C_to_its_1_nearest_C_Å": [1.36, 1.362, 1.366, 1.371, 1.377]}, "charge_-3": {"change_in_formation_energy_meV": [63, 56, 0, -135, -384], "mean_distance_from_C_to_its_1_nearest_C_Å": [1.361, 1.364, 1.368, 1.37, 1.373]}, "(0/-1)_between_different_centres_above_the_valence_band_eV": [2.619, 2.444, 2.256, 2.059, 1.853], "(-1/-3)_above_the_valence_band_eV": [4.701, 4.716, 4.72, 4.698, 4.631]}, "uniaxial_stress_along_[1 0 0]_unless_another_is_named": {"strain_%": [-1.0, 0.0, 1.0], "stress_GPa": [-3.38, 0.0, 3.43], "volume_change_per_unit_strain": 0.46, "band_gap_eV": [5.732, 5.784, 5.831], "charge_0": {"direction": ["[1 1 0]", null, "[0 1 0]"], "change_in_formation_energy_meV": [-53, 0, 12], "mean_distance_from_C_to_its_3_nearest_N_Å": [1.532, 1.533, 1.533], "mean_distance_from_C_to_its_1_nearest_C_Å": [1.541, 1.549, 1.555]}, "charge_-1": {"direction": ["[1 0 0]", null, "[0 1 0]"], "change_in_formation_energy_meV": [-45, 0, -80], "mean_distance_from_C_to_its_1_nearest_C_Å": [1.362, 1.366, 1.368]}, "charge_-3": {"direction": ["[1 1 0]", null, "[1 0 0]"], "change_in_formation_energy_meV": [-72, 0, -119], "mean_distance_from_C_to_its_1_nearest_C_Å": [1.365, 1.368, 1.367]}, "(0/-1)_between_different_centres_above_the_valence_band_eV": [2.264, 2.256, 2.165], "(-1/-3)_above_the_valence_band_eV": [4.706, 4.72, 4.7]}}, "run_times": ["HSE06 relaxation and search for lower states of the perfect supercell, in the DFT code (168 atoms): 25 s on one H200.", "HSE06 relaxation and search for lower states, in the DFT code, 3 runs (168 atoms): 23 to 27 s each on one H100.", "HSE06 relaxations and searches for lower states under strain of the perfect supercell, in the DFT code, 4 runs (168 atoms): 36 to 72 s each on one H200.", "HSE06 relaxations and searches for lower states under strain of the perfect supercell, in the DFT code (168 atoms): 38 s on one H100.", "HSE06 relaxations and searches for lower states under strain, in the DFT code, 3 runs (168 atoms): 123 to 152 s each on one H100.", "DD-r²SCAN relaxation and search for lower states of the perfect supercell, in the DFT code (168 atoms): 33 s on one H100.", "DD-r²SCAN relaxation and search for lower states, in the DFT code, 3 runs (168 atoms): 28 to 39 s each on one H100.", "r²SCAN relaxation and search for lower states of the perfect supercell, in the DFT code (168 atoms): 95 s on 8 vCPUs (AMD EPYC).", "r²SCAN relaxation and search for lower states, in the DFT code, 3 runs (168 atoms): 150 to 206 s each on 8 vCPUs (AMD EPYC 9755)."]}